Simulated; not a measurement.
{"formula": "RbMnP2S7", "space_group": "C2", "property": "Bader charges", "method": {"name": "r²SCAN+rVV10, with Bader's analysis of the density", "program": "our DFT code", "known_error": "In our tests on over 100 crystals, our DFT code's and VASP's mean charges of an element differed by 0.01 e in the median, and by about 0.3 e at most, in perchlorates, where our DFT code's match a calculation with all the electrons."}, "notes": ["Sites are numbered by element in the order of the structure's list, and are given only where an element's atoms differ by 0.05 e or more.", "A Bader charge is not an oxidation state: in a salt it's usually smaller, and in an alloy it also counts how the atoms share the space.", "Our own script averages the atoms' charges, and gives any maximum of the density on a bond between two like atoms of a non-metal or metalloid to those atoms.", "Electrons between the atoms, as in an electride, count as an atom's unless the density has a maximum there.", "The remaining notes are on the crystal's structure and ground state.", "r²SCAN+rVV10 can give a metal moments that are too large, or that the real one lacks, and can choose the wrong order."], "caution": "The crystal's structure or ground state is in some doubt; see the notes after the results.", "values": {"mean_charges_e": {"Rb": 0.86, "Mn": 1.35, "P": 1.69, "S": -0.8}, "charges_of_unlike_sites_e": {"S1": -0.64, "S2": -0.89, "S3": -0.76, "S4": -0.83}, "mean_basin_volumes_Å3": {"Rb": 28.3, "Mn": 10.3, "P": 9.9, "S": 29.1}}, "structure": {"cell": {"a": 8.61, "b": 9.695, "c": 6.347, "beta": 97.43}, "sites": [["Rb", "2a", 0, 0, 0], ["Mn", "2b", 0, 0.3977, 0.5], ["P", "4c", 0.1994, 0.7474, 0.5776], ["S", "2b", 0, 0.8799, 0.5], ["S", "4c", 0.1413, 0.5812, 0.7363], ["S", "4c", 0.158, 0.3728, 0.2246], ["S", "4c", 0.1917, 0.2268, 0.6822]], "relaxed_in": "r²SCAN+rVV10", "starting_structure": "a guess, made by putting other elements into another crystal's structure, and relaxing or resizing it with learned potentials"}, "ground_state": {"method": "r²SCAN+rVV10", "program": "our DFT code", "energy_above_hull_meV_per_atom": 0, "magnetic_order": "ferromagnetic"}, "notes_on_the_results": {"notes": ["The remaining notes are on the crystal's structure and ground state.", "The ground state's bands, in r²SCAN+rVV10, touch or overlap only slightly, and that functional can close a real gap."]}, "run_times": {"this_property": ["Our DFT code, r²SCAN+rVV10 single point with Bader charges (11 atoms, 8×8×8 k-mesh, spin-polarised): 71 s on 16 vCPUs (AMD EPYC)."]}}